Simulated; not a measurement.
{"formula": "BiCd2O2(PO4)", "space_group": "Cmc2_1", "property": "Bader charges", "method": {"name": "r²SCAN, with Bader's analysis of the density", "program": "our DFT code", "known_error": "In our tests on over 100 crystals, our DFT code's and VASP's mean charges of an element differed by 0.01 e in the median, and by about 0.3 e at most, in perchlorates, where our DFT code's match a calculation with all the electrons."}, "notes": ["Sites are numbered by element in the order of the structure's list, and are given only where an element's atoms differ by 0.05 e or more.", "A Bader charge is not an oxidation state: in a salt it's usually smaller, and in an alloy it also counts how the atoms share the space.", "Our own script averages the atoms' charges, and gives any maximum of the density on a bond between two like atoms of a non-metal or metalloid to those atoms.", "The values leave out spin–orbit coupling.", "The remaining notes are on the crystal's structure and ground state.", "With spin–orbit coupling a gap in r²SCAN is usually too narrow, so it needn't be nearer the real one than the gap without."], "values": {"mean_charges_e": {"Bi": 1.92, "Cd": 1.39, "P": 3.84, "O": -1.42}, "charges_of_unlike_sites_e": {"O1": -1.5, "O2": -1.51, "O3": -1.53, "O4": -1.23}, "mean_basin_volumes_Å3": {"Bi": 19.9, "Cd": 14.6, "P": 2.9, "O": 14.0}}, "structure": {"cell": {"a": 8.534, "b": 11.828, "c": 5.384}, "sites": [["Bi", "4a", 0, 0.0962, 0], ["Cd", "8b", 0.1942, 0.3939, 0.0035], ["P", "4a", 0, 0.3177, 0.5422], ["O", "4a", 0, 0.3261, 0.2536], ["O", "4a", 0, 0.4354, 0.6706], ["O", "8b", 0.1495, 0.2565, 0.6322], ["O", "8b", 0.1557, 0.0016, 0.2587]], "relaxed_in": "r²SCAN", "starting_structure": "a guess, made by putting other elements into another crystal's structure, and relaxing or resizing it with learned potentials"}, "ground_state": {"method": "r²SCAN", "program": "our DFT code", "energy_above_hull_meV_per_atom": 0, "magnetic_order": "none"}, "notes_on_the_results": {"notes": ["The remaining notes are on the crystal's structure and ground state.", "Without spin–orbit coupling, a wide gap in r²SCAN of an oxide of Bi is typically within about 10% of the measured edge of absorption."]}, "run_times": {"this_property": ["Our DFT code, r²SCAN single point with Bader charges (20 atoms, 175 k-points): 88 s on 4 vCPUs (Intel Xeon)."]}}